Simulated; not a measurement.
{"title": "Ordered monolayers of R–COOH (R = undecyl) on bare wurtzite ZnO(10-10)", "method": "Plane-wave PAW DFT in VASP 6.6.1, at 0 K with no vibrations. rev-vdW-DF2 relaxed the structures, and r²SCAN+rVV10, optB88-vdW and BEEF-vdW are single points on those. The three vdW-DFs use VASP's recommended PAW datasets at 500 eV, and r²SCAN+rVV10 harder ones at 600 eV. The single points have real-space projectors, a dipole correction and on a metal a finer mesh of k-points than the relaxations. Smearing is Gaussian, of 0.15 eV on a metal and otherwise 0.03, and energies are extrapolated to none. At each density, rigid molecules with extended chains were packed from random starts, the learned potential PET-MAD-S with D3 relaxed and varied the best of those, and DFT relaxed the lowest few. The free molecule is the lowest of up to four conformers, with its chain extended. A second search on the potential began from the lowest arrangements of the heads and their protons that it had found with ethyl tails.", "known_errors": "This kind of calculation missed our marks against measured monolayers, each of which was compared at its measured density, or else at the one with the lowest energy per molecule. For 33 layers the change of work function was off by 0.5 to 0.6 eV (69 to 87%, by the functional), mostly too negative, which is about as poor as guessing one value. Only 8 of those were measured from a clean face, and there rev-vdW-DF2 was off by 0.4 eV (56%). The tilts of 22 were off by 23° (109%), mostly too large. The thicknesses of 13 were off by 18%, and the densities of 18 by 19%, both mostly too small. The energies are unchecked. A second, harder search of 55 random layers found a packing over 0.1 eV lower for 3 of them, by up to 0.3 eV (16%). It moved their changes of work function, which depend strongly on the packing, by about 0.14 eV (12%) on average, and by up to 1.6 eV. Finer k-points moved 16 layers' energies by at most 0.02 eV (0.3% on average). The layer is a perfect crystal with at most three molecules in its cell, on a flat face. So small a cell can space the heads unevenly, which overstates a layer's crowding. A real layer has disordered chains, domains and pinholes, and may rebuild the face, as thiolates do on Cu, Ag and Au by binding adatoms. The search started from the stated form of the head, with acidic protons free to move, so another form may be lower. No barrier to forming the layer, or to its falling apart, was calculated. The energies leave out the entropy that a gas loses on binding, and any solvent, so they don't by themselves say which density forms. ", "face": {"name": "bare wurtzite ZnO(10-10)", "made": "The slab was cut from the bulk crystal, with 4 bilayers, of which the lowest 2 are held. Its back is bare and relaxed. It keeps the lattice constants of r²SCAN+rVV10, and was relaxed again in each layer's own cell."}, "molecule": {"formula": "C₁₂H₂₄O₂", "smiles": "OC(=O)CCCCCCCCCCC", "R": "undecyl"}, "equation": "R–COOH → RCOO* + H*", "notation": "* marks what is on the face, and a negative energy is downhill from the clean face and the gas. The H* is on one of the face's anions. A tilt is from the face's normal, and the thickness runs from the clean face's highest atom to each molecule's highest, both other than H, and is averaged over the cell's molecules. The change of work function is that of the vacuum level over the face, against that under the slab. It leaves out band bending.", "layers": [{"molecules_per_nm²": 4.47, "area_per_molecule_Å²": 22.3, "molecules_in_the_cell": 3, "k_points": "2×3", "energy_of_the_equation_per_molecule_eV": {"rev-vdW-DF2": -2.78, "r²SCAN+rVV10": -2.93, "optB88-vdW": -3.27, "BEEF-vdW": -2.56}, "energy_per_area_in_rev-vdW-DF2_eV_per_nm²": -12.4, "change_of_work_function_eV": {"rev-vdW-DF2": -0.6, "r²SCAN+rVV10": -0.52, "optB88-vdW": -0.58, "BEEF-vdW": -0.44}, "tilt_of_each_tail_degrees": [35, 35, 35], "thickness_Å": 14.4, "gauche_bonds_within_the_cell's_tails": 0, "each_molecule's_bonds_to_the_face_Å": ["O–Zn 1.94", "O–Zn 1.93", "O–Zn 1.99, O–Zn 2.00"], "packings_relaxed_with_the_potential": 477, "DFT's_other_packings_above_it_eV_per_molecule": [0.01, 0.04]}, {"molecules_per_nm²": 3.98, "area_per_molecule_Å²": 25.1, "molecules_in_the_cell": 2, "k_points": "2×3", "energy_of_the_equation_per_molecule_eV": {"rev-vdW-DF2": -2.88, "r²SCAN+rVV10": -3.07, "optB88-vdW": -3.37, "BEEF-vdW": -2.59}, "energy_per_area_in_rev-vdW-DF2_eV_per_nm²": -11.5, "change_of_work_function_eV": {"rev-vdW-DF2": -0.68, "r²SCAN+rVV10": -0.61, "optB88-vdW": -0.67, "BEEF-vdW": -0.54}, "tilt_of_each_tail_degrees": [46, 47], "thickness_Å": 12.6, "gauche_bonds_within_the_cell's_tails": 0, "each_molecule's_bonds_to_the_face_Å": ["O–Zn 1.94", "O–Zn 1.96, O–Zn 2.02"], "packings_relaxed_with_the_potential": 477, "DFT's_other_packings_above_it_eV_per_molecule": [0.03, 0.04]}, {"molecules_per_nm²": 2.98, "area_per_molecule_Å²": 33.5, "molecules_in_the_cell": 1, "k_points": "3×3", "energy_of_the_equation_per_molecule_eV": {"rev-vdW-DF2": -3.12, "r²SCAN+rVV10": -3.34, "optB88-vdW": -3.61, "BEEF-vdW": -2.84}, "energy_per_area_in_rev-vdW-DF2_eV_per_nm²": -9.3, "change_of_work_function_eV": {"rev-vdW-DF2": -0.7, "r²SCAN+rVV10": -0.65, "optB88-vdW": -0.7, "BEEF-vdW": -0.61}, "tilt_of_each_tail_degrees": [57], "thickness_Å": 10.0, "gauche_bonds_within_the_cell's_tails": 0, "each_molecule's_bonds_to_the_face_Å": ["O–Zn 1.98, O–Zn 2.05"], "packings_relaxed_with_the_potential": 237, "DFT's_other_packings_above_it_eV_per_molecule": [0.04, 0.04]}], "between_the_densities": {"molecules_per_nm²_with_the_lowest_energy_per_molecule": {"rev-vdW-DF2": 2.98, "r²SCAN+rVV10": 2.98, "optB88-vdW": 2.98, "BEEF-vdW": 2.98}, "one_density_is_within_0.05_eV_of_the_lowest_in_every_method": true, "energy_of_each_added_molecule_eV": {"from 2.98 to 3.98 per nm²": {"rev-vdW-DF2": -2.2, "r²SCAN+rVV10": -2.3, "optB88-vdW": -2.6, "BEEF-vdW": -1.8}, "from 3.98 to 4.47 per nm²": {"rev-vdW-DF2": -2.0, "r²SCAN+rVV10": -1.8, "optB88-vdW": -2.5, "BEEF-vdW": -2.3}}, "note": "An added molecule's energy is a small difference between two layers, which magnifies their errors several times."}, "structure_of_one_layer": {"molecules_per_nm²": 4.47, "cell_Å": [[-9.677, 5.196, 0.0], [-3.226, -5.196, 0.0], [0.0, 0.0, 48.0]], "atoms_Å": ["Zn -11.30 0.16 1.34 held", "O -8.07 1.97 1.00 held", "Zn -9.68 2.58 1.82 held", "O -9.68 4.54 1.96 held", "Zn -9.68 5.18 3.88 held", "O -9.67 1.94 3.77 held", "Zn -8.06 2.56 4.68 held", "O -11.29 -0.67 4.76 held", "Zn -11.29 -0.04 6.66", "O -8.05 1.95 6.59", "Zn -9.68 2.57 7.54", "O -9.69 4.56 7.62", "Zn -9.61 5.12 9.54", "O -9.68 1.92 9.39", "Zn -8.11 2.60 10.41", "O -11.28 -0.70 10.47", "Zn -8.07 0.16 1.34 held", "O -4.84 1.97 1.00 held", "Zn -6.45 2.58 1.82 held", "O -9.68 -0.66 1.96 held", "Zn -9.68 -0.02 3.88 held", "O -6.45 1.94 3.77 held", "Zn -4.84 2.56 4.68 held", "O -8.06 -0.67 4.76 held", "Zn -8.07 -0.02 6.64", "O -4.83 1.94 6.61", "Zn -6.44 2.55 7.59", "O -9.67 -0.67 7.59", "Zn -9.78 -0.05 9.48", "O -6.43 1.94 9.50", "Zn -8.07 -2.72 10.53", "O -8.05 -0.69 10.41", "Zn -4.84 0.16 1.34 held", "O -4.84 -3.22 1.00 held", "Zn -6.45 -2.62 1.82 held", "O -6.46 -0.66 1.96 held", "Zn -6.45 -0.02 3.88 held", "O -6.45 -3.26 3.77 held", "Zn -4.84 -2.64 4.68 held", "O -4.84 -0.67 4.76 held", "Zn -4.83 -0.05 6.64", "O -4.83 -3.24 6.61", "Zn -6.45 -2.67 7.60", "O -6.46 -0.68 7.59", "Zn -6.45 -0.02 9.42", "O -6.43 -3.27 9.53", "Zn -4.81 -2.73 10.53", "O -4.86 -0.71 10.38", "Zn -1.62 0.16 1.34 held", "O -11.29 1.97 1.00 held", "Zn -3.23 -2.62 1.82 held", "O -3.23 -0.66 1.96 held", "Zn -3.23 -0.02 3.88 held", "O -3.22 -3.26 3.77 held", "Zn -11.29 2.56 4.68 held", "O -1.61 -0.67 4.76 held", "Zn -1.61 -0.03 6.65", "O -11.30 1.95 6.58", "Zn -3.21 -2.68 7.61", "O -3.23 -0.67 7.61", "Zn -3.21 -0.06 9.48", "O -3.18 -3.27 9.52", "Zn -1.56 -2.76 10.53", "O -1.62 -0.74 10.43", "O -4.22 -2.92 12.37", "C -4.39 -3.95 13.12", "O -4.98 -5.01 12.79", "C -3.80 -3.89 14.52", "C -3.33 -2.54 15.04", "C -2.85 -2.67 16.49", "C -2.35 -1.37 17.12", "C -1.90 -1.55 18.57", "C -1.41 -0.25 19.22", "C -0.94 -0.44 20.67", "C -0.48 0.85 21.33", "C 0.01 0.67 22.77", "C 0.44 1.98 23.43", "C 0.95 1.79 24.86", "H -2.96 -4.61 14.51", "H -4.55 -4.34 15.20", "H -4.17 -1.81 14.99", "H -2.54 -2.14 14.39", "H -3.67 -3.07 17.12", "H -2.04 -3.43 16.54", "H -1.50 -0.98 16.52", "H -3.14 -0.61 17.07", "H -1.09 -2.31 18.62", "H -2.74 -1.96 19.16", "H -0.58 0.17 18.62", "H -2.22 0.50 19.20", "H -1.76 -0.89 21.26", "H -0.11 -1.18 20.69", "H -1.32 1.58 21.32", "H 0.32 1.31 20.73", "H 0.86 -0.04 22.78", "H -0.79 0.19 23.37", "H -0.41 2.68 23.43", "H 1.23 2.45 22.82", "H 1.81 1.10 24.89", "H 1.27 2.74 25.31", "H 0.16 1.37 25.51", "O -7.84 -2.89 12.44", "C -8.15 -3.93 13.14", "O -8.62 -5.00 12.68", "C -7.88 -3.86 14.63", "C -7.41 -2.52 15.18", "C -7.01 -2.63 16.66", "C -6.53 -1.33 17.28", "C -6.08 -1.50 18.74", "C -5.61 -0.21 19.39", "C -5.13 -0.40 20.83", "C -4.68 0.90 21.50", "C -4.19 0.71 22.94", "C -3.79 2.02 23.61", "C -3.29 1.83 25.05", "H -7.11 -4.64 14.82", "H -8.79 -4.22 15.15", "H -8.22 -1.77 15.07", "H -6.57 -2.14 14.58", "H -7.87 -3.02 17.24", "H -6.21 -3.39 16.75", "H -5.69 -0.92 16.69", "H -7.34 -0.57 17.23", "H -5.27 -2.25 18.78", "H -6.92 -1.92 19.33", "H -4.78 0.23 18.79", "H -6.42 0.54 19.37", "H -5.95 -0.85 21.43", "H -4.30 -1.13 20.85", "H -5.52 1.62 21.49", "H -3.88 1.36 20.90", "H -3.33 0.01 22.94", "H -4.99 0.22 23.53", "H -4.65 2.72 23.60", "H -2.99 2.50 23.01", "H -2.43 1.14 25.08", "H -2.98 2.78 25.50", "H -4.09 1.39 25.68", "O -11.68 -3.65 12.08", "C -12.74 -3.56 12.79", "O -13.89 -3.21 12.38", "C -12.55 -3.82 14.27", "C -11.97 -2.54 14.91", "C -11.58 -2.73 16.37", "C -11.04 -1.45 17.01", "C -10.60 -1.62 18.46", "C -10.11 -0.33 19.11", "C -9.65 -0.51 20.55", "C -9.19 0.80 21.21", "C -8.70 0.62 22.64", "C -8.27 1.93 23.30", "C -7.74 1.75 24.72", "H -11.84 -4.65 14.39", "H -13.51 -4.08 14.74", "H -12.71 -1.73 14.81", "H -11.08 -2.23 14.33", "H -12.46 -3.08 16.95", "H -10.82 -3.53 16.45", "H -10.19 -1.07 16.41", "H -11.82 -0.66 16.96", "H -9.80 -2.39 18.51", "H -11.45 -2.03 19.05", "H -9.28 0.09 18.50", "H -10.92 0.43 19.07", "H -10.47 -0.95 21.15", "H -8.82 -1.24 20.58", "H -10.02 1.52 21.19", "H -8.38 1.25 20.60", "H -7.85 -0.09 22.65", "H -9.50 0.15 23.25", "H -9.12 2.63 23.30", "H -7.48 2.40 22.67", "H -6.87 1.07 24.74", "H -7.42 2.71 25.16", "H -8.51 1.32 25.38", "H -1.68 -0.35 11.40", "H -8.05 -0.25 11.30", "H -5.01 -0.32 11.35"]}, "run_times": ["rev-vdW-DF2 relaxation of a molecule in VASP, with the learned potential PET-MAD-S choosing the steps, 2 runs (38 atoms): 547 to 549 s each on 32 vCPUs (AMD EPYC).", "single points of a molecule in VASP, in rev-vdW-DF2, optB88-vdW, BEEF-vdW (38 atoms): 533 s on 32 vCPUs (AMD EPYC).", "single points of a molecule in VASP, in r²SCAN+rVV10 (38 atoms): 637 s on 32 vCPUs (AMD EPYC).", "search over packings with the learned potential PET-MAD-S and D3, 12 runs (70 to 178 atoms): 571 to 2,786 s each on 32 vCPUs (AMD EPYC, Intel Xeon).", "rev-vdW-DF2 relaxation in VASP, with the learned potential PET-MAD-S choosing the steps, 13 runs (64 to 178 atoms): 498 to 3,806 s each on 32 vCPUs (AMD EPYC).", "single points in VASP, in rev-vdW-DF2, optB88-vdW, BEEF-vdW, 4 runs (64 to 178 atoms): 587 to 3,018 s each on 32 vCPUs (AMD EPYC).", "single points in VASP, in r²SCAN+rVV10, 6 runs (32 to 178 atoms): 792 to 2,723 s each on 32 vCPUs (AMD EPYC).", "single points in VASP, in rev-vdW-DF2, with spin, 3 runs (70 to 178 atoms): 570 to 1,413 s each on 32 vCPUs (AMD EPYC).", "rev-vdW-DF2 relaxation in VASP, with the learned potential PET-MAD-S choosing the steps, 6 runs (32 to 48 atoms): 388 to 995 s each on 16 vCPUs (AMD EPYC).", "single points in VASP, in rev-vdW-DF2, optB88-vdW, BEEF-vdW, 2 runs (32 to 48 atoms): 1,500 to 1,609 s each on 16 vCPUs (AMD EPYC).", "search over packings with the learned potential PET-MAD-S and D3, 6 runs (43 to 70 atoms): 172 to 503 s each on 16 vCPUs (AMD EPYC, Intel Xeon)."]}